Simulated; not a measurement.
{"series": "Wet etching by H₃PO₄ with H₃O⁺, with 3 further water molecules: Si–NHSiH₃, with NH₂ or OH on the centre", "what_changes": "the number of OH groups on the centre", "about": "These values are gathered from the members' own records, and the series may have further members that aren't given here. A pair of members is compared in the methods that have both. The methods disagree on it if two put it in opposite orders, each by more than any stated margin, and it's otherwise too close to tell if one is within that margin. Signs are counted likewise. A percentage is null where the mean size is within the margin. Agreement between methods doesn't show that they're right.", "quantities": [{"quantity": "the free-energy barrier at 25 °C, in kJ/mol, as the largest rise from the separate reactants, their complex or an intermediate", "methods_and_checks": ["Each cluster is a free molecule, whose name gives the bond that breaks after a dash, or as atoms 1 and 2 of its SMILES, and one step's rate isn't a film's etch rate. The functionals' values are def2-TZVPD single points by PySCF 2.15.1, in SMD water unless another continuum is named, on B3LYP-D4's structures, which a learned potential proposed, and with B3LYP-D4's vibrations. Any CCSD(T) is Psi4 1.11's DLPNO, with MP2's correction to the basis limit and ωB97M-V's solvation. The separate reactants are the cluster alone, and the etchant with its waters, each at 1 mol/L but for water, which is pure. Every method's barrier is along the path whose top is the lowest found by ωB97M-V, though it may start from a minimum beside that path, and every method's highest free energy is on that same path, which needn't be the lowest by the other methods. These calculations missed their check against measurements. ωB97M-V's barriers are 13 kJ/mol (17%) off on average for molecules in water, and order 49 of 53 clearly different pairs rightly, but its differences are about as far off as the measured ones are large. Against films' etch rates it's 27 kJ/mol (30%) off for Si, Ge and their compounds, and 44 (54%) too low for metals' oxides. It orders only 24 of 35 clear pairs of films rightly, and wrongly makes nitride faster than silica in dilute HF, and Ge slower than Si in H₂O₂.", "The etchant's parts start together, and the cost of bringing them together from a dilute bath is left out."]}, {"quantity": "the path's highest free energy above the separate reactants at 25 °C, in kJ/mol", "methods_and_checks": ["Each cluster is a free molecule, whose name gives the bond that breaks after a dash, or as atoms 1 and 2 of its SMILES, and one step's rate isn't a film's etch rate. The functionals' values are def2-TZVPD single points by PySCF 2.15.1, in SMD water unless another continuum is named, on B3LYP-D4's structures, which a learned potential proposed, and with B3LYP-D4's vibrations. Any CCSD(T) is Psi4 1.11's DLPNO, with MP2's correction to the basis limit and ωB97M-V's solvation. The separate reactants are the cluster alone, and the etchant with its waters, each at 1 mol/L but for water, which is pure. Every method's barrier is along the path whose top is the lowest found by ωB97M-V, though it may start from a minimum beside that path, and every method's highest free energy is on that same path, which needn't be the lowest by the other methods. These calculations missed their check against measurements. ωB97M-V's barriers are 13 kJ/mol (17%) off on average for molecules in water, and order 49 of 53 clearly different pairs rightly, but its differences are about as far off as the measured ones are large. Against films' etch rates it's 27 kJ/mol (30%) off for Si, Ge and their compounds, and 44 (54%) too low for metals' oxides. It orders only 24 of 35 clear pairs of films rightly, and wrongly makes nitride faster than silica in dilute HF, and Ge slower than Si in H₂O₂.", "The etchant's parts start together, and the cost of bringing them together from a dilute bath is left out."], "members": [{"member": "Si(NH₂)₃–NHSiH₃", "ωB97M-V": -17.9, "PBE0-D3(BJ)": -22.7, "r²SCAN-D4": -18.6, "LC-ωPBE-D3(BJ)": -21.6, "ωB97M-V in C-PCM": -12.3}, {"member": "Si(NH₂)₂(OH)–NHSiH₃", "ωB97M-V": -14.1, "PBE0-D3(BJ)": -23.6, "r²SCAN-D4": -21.7, "LC-ωPBE-D3(BJ)": -17.2, "ωB97M-V in C-PCM": -7.5}, {"member": "Si(NH₂)(OH)₂–NHSiH₃", "ωB97M-V": -7.5, "PBE0-D3(BJ)": -7.3, "r²SCAN-D4": -6.6, "LC-ωPBE-D3(BJ)": -5.6, "ωB97M-V in C-PCM": -6.0}, {"member": "Si(OH)₃–NHSiH₃", "ωB97M-V": 45.9, "PBE0-D3(BJ)": 40.6, "r²SCAN-D4": 39.7, "LC-ωPBE-D3(BJ)": 48.6, "ωB97M-V in C-PCM": 54.5}], "agreement": {"margin": 4.0, "all methods": {"on_each_member's_sign": {"agree": 4, "disagree": 0}, "on_each_pair's_order": {"agree": 4, "disagree": 0, "too_close_to_tell": 2}}, "PBE0-D3(BJ) against ωB97M-V": {"on_each_member's_sign": {"agree": 4, "disagree": 0}, "on_each_pair's_order": {"agree": 5, "disagree": 0, "too_close_to_tell": 1}, "mean_difference": -4.85, "mean_absolute_difference_as_percent_of_the_mean_size": 23.2, "mean_absolute_difference_in_changes_between_members_as_percent_of_their_mean_size": 14.9}, "r²SCAN-D4 against ωB97M-V": {"on_each_member's_sign": {"agree": 4, "disagree": 0}, "on_each_pair's_order": {"agree": 5, "disagree": 0, "too_close_to_tell": 1}, "mean_difference": -3.4, "mean_absolute_difference_as_percent_of_the_mean_size": 18.0, "mean_absolute_difference_in_changes_between_members_as_percent_of_their_mean_size": 15.7}, "LC-ωPBE-D3(BJ) against ωB97M-V": {"on_each_member's_sign": {"agree": 4, "disagree": 0}, "on_each_pair's_order": {"agree": 5, "disagree": 0, "too_close_to_tell": 1}, "mean_difference": -0.55, "mean_absolute_difference_as_percent_of_the_mean_size": 13.3, "mean_absolute_difference_in_changes_between_members_as_percent_of_their_mean_size": 12.2}, "ωB97M-V in C-PCM against ωB97M-V": {"on_each_member's_sign": {"agree": 4, "disagree": 0}, "on_each_pair's_order": {"agree": 4, "disagree": 0, "too_close_to_tell": 2}, "mean_difference": 5.57, "mean_absolute_difference_as_percent_of_the_mean_size": 26.1, "mean_absolute_difference_in_changes_between_members_as_percent_of_their_mean_size": 11.3}}}]}